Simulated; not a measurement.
{"material": "C2/c Nb₂O₅(100) on Pmc2₁ InGaN₂(010) [wurtzite (10-10)]", "family": "junctions of semiconductors and insulators", "design": {"substrate": "InGaN2", "film": "Nb2O5", "fit": 1}, "method": "One abrupt interface between two stoichiometric slabs in vacuum, at 0 K, with the film strained to the substrate. Indices are on the axes of each space group's standard setting. Each crystal was relaxed beforehand in r²SCAN+rVV10 in VASP. The learned potential PET-MAD ranked its faces and endings, and with D3 chose the arrangement, and but for magnetic metals and some other magnets set the film's thinning and inner displacements and each slab's far face, which DFT holds as they are. r²SCAN+rVV10 in our DFT code (PAW, 480 eV, dipole correction) relaxed up to 6 Å on each side of the interface, and the same atoms of each slab alone, for up to three pairs of endings. The values are those of the pair with the highest work of separation less the cost of its two cuts, which is the potential's less what the bare slabs gain in DFT. Band edges are those of the unstrained bulk crystals in HSE06, plus any spin–orbit shift from r²SCAN in VASP, lined up by the atoms' potentials in each slab's middle, and followed to the interface along any field there.", "check_against_measurements": {"summary": "The valence offsets were compared with published measurements on 103 pairs, whatever face was measured, and the conduction offsets on 40, many of them derived from measured gaps. They were 0.91 and 0.93 eV off (root mean square). Half of the valence offsets were within 0.38 eV, but 19 missed by over 1 eV, and the worst by 3.9 eV. Sorted afterwards, those with a face that is said to be made neutral by a partly filled plane, or with a warning of a field, did no better than predicting no change, and those with a gap of over 6 eV were about 1.2 eV off. The work and the dipole are unchecked. About a fifth of the library was added after this comparison: most of its magnets, ordered alloys and semimetals, every crystal of over 24 atoms, and those with Pr, Nd or a noble gas.", "properties": {"valence offset": {"bar": "missed, with a mean error in a change of 0.92 eV, against a bar of 0.35 and 1.76 for predicting no change", "least_change_taken_as_resolved": "0.95 eV"}, "conduction offset": {"bar": "missed, with a mean error in a change of 0.70 eV, against a bar of 0.35 and 1.42 for predicting no change", "least_change_taken_as_resolved": "0.95 eV"}}}, "known_limit": "Our DFT code often warns that a k-mesh, which is shifted off Γ, lacks the crystal's symmetry. For 107 bulk crystals with that warning, the HSE06 gaps were within 0.1 eV of VASP's. Its effect on the slabs is untested.", "warnings": ["Under this face, InGaN₂'s ordered cell has planes with unlike shares of In and Ga, where a random alloy's are alike. So its bare levels and the values belong to this ordering and ending, and needn't be the alloy's.", "InGaN₂ is a small ordered cell, which stands for a crystal whose mixed atoms are usually disordered. Its gap and band edges may differ from a random one's by a few tenths of an eV.", "Nothing tests how far the two crystals would react in time, or whether this interface could be grown. Other faces, endings or oxygen contents can give very different values."], "caution": "Some of these results are doubtful; see the notes after them.", "substrate": {"formula": "InGaN2", "space_group": "Pmc2_1", "lattice_lengths_A": [3.341, 5.848, 5.45], "face": "(010)", "cells_in_the_ending": 1, "outer_planes_before_relaxing": "InN, GaN at 1.0 Å, GaN at 2.8 Å", "on_the_relaxed_bare_face": "each element's outermost atom lies at a depth of 0.0 Å for N, 0.2 Å for In and 0.8 Å for Ga", "hse06_gap_eV": 1.59, "r2scan_rvv10_gap_without_spin_orbit_coupling_eV": 0.82, "spin_orbit_coupling_included": true, "bare_ionisation_energy_eV": 5.82, "bare_electron_affinity_eV": 4.23}, "film": {"formula": "Nb2O5", "space_group": "C2/c", "lattice_lengths_A": [12.77, 4.868, 5.545], "face": "(100)", "cells_in_the_ending": 1, "outer_planes_before_relaxing": "O₂, Nb₂ at 0.8 Å, O₂ at 1.2 Å, O₂ at 2.5 Å", "on_the_relaxed_bare_face": "each element's outermost atom lies at a depth of 0.0 Å for O and 0.7 Å for Nb", "note": "The lattice lengths are the unstrained crystal's, and the bare levels the strained film's.", "hse06_gap_eV": 4.11, "r2scan_rvv10_gap_without_spin_orbit_coupling_eV": 3.09, "spin_orbit_coupling_included": true, "bare_ionisation_energy_eV": 8.83, "bare_electron_affinity_eV": 4.72}, "fit": "2 cells of Nb₂O₅(100) on 3 of InGaN₂(010), with [001] along [001], in 54.6 Å² and 180 atoms; the film is strained by +2.9% and −1.7% in the plane and −0.4% along its normal", "values": {"valence_offset_eV": -1.8, "conduction_offset_eV": 0.72, "work_of_separation_J_per_m2": 1.28, "shortest_distance_across_A": 2.11, "interface_dipole_eV": 1.21, "alignment": "straddling (type I), with the lower conduction edge in InGaN₂ and the higher valence edge in InGaN₂"}, "standard_errors": {"work_of_separation_J_per_m2": 0.01, "valence_offset_eV": 0.08, "conduction_offset_eV": 0.08, "interface_dipole_eV": 0.45, "shortest_distance_across_A": 0.08}, "definitions": {"valence_offset_eV": "The film's valence edge less the substrate's.", "conduction_offset_eV": "The film's conduction edge less the substrate's.", "work_of_separation_J_per_m2": "The energy to part the interface into two relaxed slabs, with the film still strained.", "shortest_distance_across_A": "The shortest distance between an atom of the substrate and one of the film.", "interface_dipole_eV": "How far joining raises the film's levels against the substrate's, from where a common vacuum level puts them.", "standard_errors": "Rough allowances for tied endings, a field in a slab, charge in r²SCAN's bands or a semimetal's gap on the k-mesh. They aren't statistical, and leave out the method's own error."}, "search": ["the learned potential PET-MAD, with D3's dispersion, relaxed 32 placings of 2 pairs of endings, and has a work of separation of 1.15 J/m² for this one", "InGaN₂ ends, before relaxing and in one cell of its face, in InN, GaN at 1.0 Å, GaN at 2.8 Å", "Nb₂O₅ ends, before relaxing and in one cell of its face, in O₂, Nb₂ at 0.8 Å, O₂ at 1.2 Å, O₂ at 2.5 Å", "InGaN₂'s indices are on its ordered cell's axes, and its (010) is the (10-10) face of its parent wurtzite"], "other_endings": ["in the same DFT with InGaN₂ ending in GaN, InN at 1.0 Å, which ranks 0.06 J/m² behind: valence offset −1.96 eV, conduction offset +0.55 eV, dipole +0.30 eV and work of separation 1.26 J/m², with a bare ionisation energy of 6.56 eV for InGaN₂ and O–Ga nearest across (its joined cell's furthest atom, of O, moved 1.23 Å; less sure, for states deep in a bare slab's gap and a rearranged joined cell)", "another pair of endings ties with the first, in this ranking or in the potential's alone, so its values could have come first"], "bonding": "shortest distance across 2.11 Å (Nb–N, the film's atom first); contacts within 1.17 times their covalent radii and 0.7 Å of both atoms' shortest: Nb–N 3.7 per nm² at 2.11–2.16 Å, O–In 7.3 per nm² at 2.20–2.41 Å", "structure": {"cell_A": [[0.0, 5.45, 0.0], [-10.023, 0.0, 0.0], [0.0, 0.0, 53.76]], "symbols": "In N Ga N N Ga N In In N Ga N N Ga N In In N Ga N N Ga N In In N Ga N N Ga N In In N Ga N N Ga N In In N Ga N N Ga N In In N Ga N N Ga N In In N Ga N N Ga N In In N Ga N N Ga N In In N Ga N N Ga N In In N Ga N N Ga N In In N Ga N N Ga N In O O Nb Nb O O O O O O Nb Nb O O O O Nb Nb O O O O O O Nb Nb O O O O Nb Nb O O O O O O Nb Nb O O O O Nb Nb O O O O O O Nb Nb O O O O Nb Nb O O O O O O Nb Nb O O O O Nb Nb O O O O O O Nb Nb O O", "substrate_atoms": 96, "positions_from_the_learned_potential_A": [[-6.68, 5.25, 6.91], [-6.68, 3.22, 6.68], [-5.01, 2.71, 7.52], [-5.01, 0.78, 7.72], [-5.01, 3.5, 9.37], [-5.01, 5.43, 9.54], [-6.68, 0.57, 10.4], [-6.68, 2.74, 10.44], [-6.68, 5.45, 12.48], [-6.68, 3.28, 12.54], [-5.01, 2.72, 13.45], [-5.01, 0.77, 13.55], [-5.01, 3.5, 15.23], [-5.01, 5.44, 15.33], [-6.68, 0.55, 16.24], [-6.68, 2.72, 16.3], [-6.68, 5.45, 18.33], [-6.68, 3.28, 18.39], [-5.01, 2.72, 19.3], [-5.01, 0.77, 19.4], [-5.01, 3.5, 21.08], [-5.01, 5.44, 21.18], [-6.68, 0.55, 22.09], [-6.68, 2.72, 22.15], [-6.75, 0.01, 24.18], [-6.72, 3.29, 24.24], [-5.06, 2.71, 25.1], [-5.06, 0.78, 25.15], [-5.04, 3.5, 26.89], [-5.01, 5.44, 26.94], [-6.55, 0.65, 27.97], [-6.67, 2.83, 28.04], [-3.34, 5.25, 6.91], [-3.34, 3.22, 6.68], [-1.67, 2.71, 7.52], [-1.67, 0.78, 7.72], [-1.67, 3.5, 9.37], [-1.67, 5.43, 9.54], [-3.34, 0.57, 10.4], [-3.34, 2.74, 10.44], [-3.34, 5.45, 12.48], [-3.34, 3.28, 12.54], [-1.67, 2.72, 13.45], [-1.67, 0.77, 13.55], [-1.67, 3.5, 15.23], [-1.67, 5.44, 15.33], [-3.34, 0.55, 16.24], [-3.34, 2.72, 16.3], [-3.34, 5.45, 18.33], [-3.34, 3.28, 18.39], [-1.67, 2.72, 19.3], [-1.67, 0.77, 19.4], [-1.67, 3.5, 21.08], [-1.67, 5.44, 21.18], [-3.34, 0.55, 22.09], [-3.34, 2.72, 22.15], [-3.34, 0.01, 24.18], [-3.35, 3.28, 24.24], [-1.63, 2.71, 25.06], [-1.62, 0.78, 25.18], [-1.62, 3.49, 26.83], [-1.66, 5.41, 26.98], [-3.35, 0.49, 27.58], [-3.31, 2.52, 27.63], [-0.0, 5.25, 6.91], [-10.02, 3.22, 6.68], [-8.35, 2.71, 7.52], [-8.35, 0.78, 7.72], [-8.35, 3.5, 9.37], [-8.35, 5.43, 9.54], [-10.02, 0.57, 10.4], [-10.02, 2.74, 10.44], [0.0, 5.45, 12.48], [0.0, 3.28, 12.54], [-8.35, 2.72, 13.45], [-8.35, 0.77, 13.55], [-8.35, 3.5, 15.23], [-8.35, 5.44, 15.33], [0.0, 0.55, 16.24], [0.0, 2.72, 16.3], [0.0, 5.45, 18.33], [0.0, 3.28, 18.39], [-8.35, 2.72, 19.3], [-8.35, 0.77, 19.4], [-8.35, 3.5, 21.08], [-8.35, 5.44, 21.18], [0.0, 0.55, 22.09], [0.0, 2.72, 22.15], [-9.97, 0.01, 24.18], [-9.98, 3.29, 24.22], [-8.35, 2.74, 25.2], [-8.37, 0.8, 25.37], [-8.37, 3.56, 27.0], [-8.36, 0.06, 27.22], [-0.12, 0.54, 28.1], [-0.04, 2.69, 27.94], [-7.46, 1.48, 47.08], [-2.21, 4.21, 47.07], [-8.49, 5.41, 46.32], [-1.2, 2.69, 46.32], [-9.75, 4.0, 46.42], [-9.94, 1.28, 46.42], [-1.72, 2.76, 44.52], [-7.95, 0.04, 44.52], [-0.14, 4.7, 43.18], [-9.54, 1.97, 43.17], [-1.1, 3.24, 42.77], [-8.57, 0.51, 42.77], [-1.97, 1.35, 42.0], [-7.71, 4.07, 42.01], [-0.19, 3.06, 40.89], [-9.48, 0.33, 40.89], [-1.06, 1.18, 40.11], [-8.62, 3.91, 40.1], [-2.01, 5.15, 39.72], [-7.67, 2.43, 39.72], [-9.27, 4.38, 38.37], [-0.41, 1.66, 38.38], [-7.66, 0.87, 37.03], [-2.02, 3.6, 37.02], [-8.62, 4.85, 36.64], [-1.06, 2.13, 36.64], [-9.48, 2.98, 35.86], [-0.19, 0.26, 35.87], [-7.7, 4.69, 34.73], [-1.95, 1.94, 34.73], [-8.57, 2.77, 34.1], [-1.1, 0.08, 33.86], [-9.5, 1.33, 33.58], [-0.1, 4.06, 33.49], [-1.57, 0.65, 32.1], [-7.74, 3.24, 32.43], [-9.98, 2.61, 30.14], [-9.42, 5.23, 30.81], [-0.99, 0.64, 30.2], [-8.48, 3.55, 30.79], [-2.02, 4.61, 29.86], [-7.59, 1.88, 30.03], [-2.45, 1.48, 47.08], [-7.22, 4.21, 47.07], [-3.47, 5.41, 46.32], [-6.21, 2.69, 46.32], [-4.74, 4.0, 46.42], [-4.93, 1.28, 46.42], [-6.73, 2.76, 44.52], [-2.94, 0.04, 44.52], [-5.15, 4.7, 43.18], [-4.53, 1.97, 43.17], [-6.11, 3.24, 42.77], [-3.56, 0.51, 42.77], [-6.98, 1.35, 42.0], [-2.7, 4.07, 42.01], [-5.2, 3.06, 40.89], [-4.47, 0.33, 40.89], [-6.07, 1.18, 40.11], [-3.61, 3.91, 40.1], [-7.02, 5.15, 39.72], [-2.65, 2.43, 39.72], [-4.26, 4.38, 38.37], [-5.42, 1.66, 38.38], [-2.65, 0.87, 37.03], [-7.03, 3.6, 37.02], [-3.61, 4.85, 36.64], [-6.07, 2.13, 36.64], [-4.47, 2.98, 35.86], [-5.2, 0.26, 35.87], [-2.67, 4.69, 34.72], [-6.95, 1.91, 34.74], [-3.59, 2.78, 34.07], [-6.14, 0.07, 33.83], [-4.54, 1.35, 33.54], [-5.11, 4.07, 33.57], [-6.61, 0.41, 32.03], [-2.9, 3.31, 32.31], [-4.93, 2.2, 30.11], [-4.59, 4.89, 30.33], [-6.15, 0.65, 30.1], [-3.47, 3.41, 30.59], [-7.13, 4.29, 29.7], [-2.37, 2.06, 29.69]], "relaxed_positions_A": [[-6.68, 5.25, 6.91], [-6.68, 3.22, 6.68], [-5.01, 2.71, 7.52], [-5.01, 0.78, 7.72], [-5.01, 3.5, 9.37], [-5.01, 5.43, 9.54], [-6.68, 0.57, 10.4], [-6.68, 2.74, 10.44], [-6.68, 5.45, 12.48], [-6.68, 3.28, 12.54], [-5.01, 2.72, 13.45], [-5.01, 0.77, 13.55], [-5.01, 3.5, 15.23], [-5.01, 5.44, 15.33], [-6.68, 0.55, 16.24], [-6.68, 2.72, 16.3], [-6.68, 5.45, 18.33], [-6.68, 3.28, 18.39], [-5.01, 2.72, 19.3], [-5.01, 0.77, 19.4], [-5.01, 3.5, 21.08], [-5.01, 5.44, 21.18], [-6.68, 0.55, 22.09], [-6.68, 2.72, 22.15], [-6.75, 0.01, 24.18], [-6.73, 3.29, 24.24], [-5.06, 2.7, 25.09], [-5.06, 0.77, 25.15], [-5.03, 3.48, 26.87], [-4.99, 5.42, 26.93], [-6.54, 0.65, 27.98], [-6.65, 2.85, 28.04], [-3.34, 5.25, 6.91], [-3.34, 3.22, 6.68], [-1.67, 2.71, 7.52], [-1.67, 0.78, 7.72], [-1.67, 3.5, 9.37], [-1.67, 5.43, 9.54], [-3.34, 0.57, 10.4], [-3.34, 2.74, 10.44], [-3.34, 5.45, 12.48], [-3.34, 3.28, 12.54], [-1.67, 2.72, 13.45], [-1.67, 0.77, 13.55], [-1.67, 3.5, 15.23], [-1.67, 5.44, 15.33], [-3.34, 0.55, 16.24], [-3.34, 2.72, 16.3], [-3.34, 5.45, 18.33], [-3.34, 3.28, 18.39], [-1.67, 2.72, 19.3], [-1.67, 0.77, 19.4], [-1.67, 3.5, 21.08], [-1.67, 5.44, 21.18], [-3.34, 0.55, 22.09], [-3.34, 2.72, 22.15], [-3.34, 0.0, 24.18], [-3.35, 3.27, 24.24], [-1.64, 2.7, 25.08], [-1.63, 0.76, 25.2], [-1.65, 3.47, 26.86], [-1.71, 5.39, 26.99], [-3.37, 0.44, 27.67], [-3.34, 2.48, 27.67], [-0.0, 5.25, 6.91], [-10.02, 3.22, 6.68], [-8.35, 2.71, 7.52], [-8.35, 0.78, 7.72], [-8.35, 3.5, 9.37], [-8.35, 5.43, 9.54], [-10.02, 0.57, 10.4], [-10.02, 2.74, 10.44], [0.0, 5.45, 12.48], [0.0, 3.28, 12.54], [-8.35, 2.72, 13.45], [-8.35, 0.77, 13.55], [-8.35, 3.5, 15.23], [-8.35, 5.44, 15.33], [0.0, 0.55, 16.24], [0.0, 2.72, 16.3], [0.0, 5.45, 18.33], [0.0, 3.28, 18.39], [-8.35, 2.72, 19.3], [-8.35, 0.77, 19.4], [-8.35, 3.5, 21.08], [-8.35, 5.44, 21.18], [0.0, 0.55, 22.09], [0.0, 2.72, 22.15], [-9.98, 0.01, 24.19], [-9.99, 3.29, 24.23], [-8.36, 2.74, 25.21], [-8.37, 0.8, 25.39], [-8.38, 3.56, 27.01], [-8.35, 0.06, 27.21], [-0.12, 0.54, 28.13], [-0.05, 2.72, 27.98], [-7.42, 1.44, 47.08], [-2.16, 4.17, 47.08], [-8.44, 5.37, 46.33], [-1.15, 2.64, 46.33], [-9.7, 3.96, 46.42], [-9.89, 1.23, 46.42], [-1.67, 2.72, 44.52], [-7.91, -0.01, 44.52], [-0.09, 4.65, 43.18], [-9.49, 1.93, 43.17], [-1.05, 3.2, 42.78], [-8.53, 0.47, 42.78], [-1.92, 1.3, 42.0], [-7.66, 4.03, 42.01], [-0.14, 3.01, 40.89], [-9.44, 0.28, 40.89], [-1.01, 1.14, 40.11], [-8.57, 3.86, 40.11], [-1.96, 5.11, 39.73], [-7.62, 2.38, 39.73], [-9.22, 4.33, 38.38], [-0.36, 1.61, 38.38], [-7.61, 0.83, 37.03], [-1.97, 3.56, 37.03], [-8.57, 4.81, 36.64], [-1.01, 2.08, 36.65], [-9.44, 2.93, 35.86], [-0.14, 0.21, 35.87], [-7.66, 4.65, 34.75], [-1.91, 1.9, 34.73], [-8.53, 2.75, 34.09], [-1.07, 0.05, 33.83], [-9.47, 1.3, 33.59], [-0.04, 4.03, 33.49], [-1.53, 0.59, 32.12], [-7.66, 3.24, 32.46], [-9.9, 2.6, 30.16], [-9.37, 5.23, 30.82], [-0.93, 0.64, 30.12], [-8.42, 3.58, 30.81], [-1.98, 4.59, 29.84], [-7.51, 1.89, 30.09], [-2.4, 1.44, 47.08], [-7.17, 4.17, 47.08], [-3.43, 5.37, 46.33], [-6.16, 2.64, 46.33], [-4.69, 3.96, 46.42], [-4.88, 1.23, 46.42], [-6.68, 2.72, 44.52], [-2.89, -0.01, 44.52], [-5.1, 4.65, 43.18], [-4.48, 1.93, 43.17], [-6.06, 3.2, 42.78], [-3.51, 0.47, 42.78], [-6.93, 1.3, 42.0], [-2.65, 4.03, 42.01], [-5.16, 3.01, 40.89], [-4.42, 0.28, 40.89], [-6.02, 1.14, 40.11], [-3.56, 3.86, 40.11], [-6.97, 5.11, 39.73], [-2.61, 2.38, 39.73], [-4.21, 4.33, 38.38], [-5.37, 1.61, 38.38], [-2.6, 0.83, 37.03], [-6.98, 3.56, 37.03], [-3.56, 4.81, 36.64], [-6.02, 2.08, 36.65], [-4.42, 2.93, 35.86], [-5.16, 0.21, 35.87], [-2.63, 4.64, 34.72], [-6.9, 1.87, 34.75], [-3.54, 2.76, 34.06], [-6.11, 0.05, 33.81], [-4.5, 1.32, 33.56], [-5.06, 4.04, 33.57], [-6.58, 0.37, 32.04], [-2.82, 3.25, 32.31], [-4.86, 2.24, 29.97], [-4.54, 4.92, 30.47], [-6.09, 0.66, 30.04], [-3.41, 3.45, 30.6], [-7.07, 4.3, 29.7], [-2.3, 2.05, 29.7]], "largest_force_eV_per_A": 0.095}, "notes_on_the_results": {"warnings": ["Alone, the slab of Nb₂O₅ has states deep in its gap, as a face that isn't fully reconstructed does. Its bare levels, the dipole and the work may therefore be far from a real surface's, and so may the line-up where the crystals hardly bond."]}, "run_times": ["structure search with the learned potential PET-MAD and D3 (180 atoms): 406 s on 16 vCPUs (Intel Xeon).", "r²SCAN+rVV10 potentials and edges of a bulk crystal in our DFT code, 2 runs (8 to 14 atoms): 4 to 8 s each on 16 vCPUs (AMD EPYC, Intel Xeon).", "HSE06 band edges of a bulk crystal in our DFT code, 2 runs (8 to 14 atoms): 19 to 22 s each on 16 vCPUs (AMD EPYC, Intel Xeon).", "r²SCAN+rVV10 relaxation of a slab in our DFT code, 5 runs (84 to 180 atoms): 71 to 803 s each on 16 vCPUs (AMD EPYC, Intel Xeon).", "r²SCAN+rVV10 single point of a slab in our DFT code, 5 runs (84 to 180 atoms): 32 to 198 s each on 16 vCPUs (AMD EPYC, Intel Xeon)."]}